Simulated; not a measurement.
{"formula": "Ba3SiO", "space_group": "Imma", "property": "phonon spectrum", "method": {"name": "harmonic phonons by finite displacements in r²SCAN+rVV10", "program": "Our DFT code for the forces and phonopy 4.13 for the dynamical matrices, with our own scripts for the force constants, their interpolation and the sums", "known_error": "In our tests of r²SCAN, 11 of 136 crystals with a measured structure had an imaginary mode, and in 7 crystals whose lowest mode was at 20i to 73i cm⁻¹, VASP's lay within 9 cm⁻¹ of it. Those tests had phonopy's usual interpolation, and not this one, which hasn't been tested against measurement. It's least sure for the softest sound waves, which it can make too stiff or too soft, above all in layers, chains or molecules."}, "notes": ["The force constants are from frozen waves at 5 distinct wavevectors, on a superlattice that is at least 15 Å across. The softest waves were calculated again with more k-points.", "The band gap in r²SCAN+rVV10 is too small for Born charges, so the LO–TO splitting is left out near Γ, and the top of each band of modes may be too low. So may the highest frequency, and any gap between the bands may be too wide or not be real.", "The zone's boundary is listed only where a wave doubles the cell.", "A negative frequency is an imaginary one.", "Wavevectors q are in the reciprocal axes of the conventional cell. After ≡ comes the shortest equivalent one."], "caution": "Some of these results are doubtful; see the notes after them.", "values": {"has_imaginary_modes": true, "most_imaginary_frequency_cm-1": -24, "most_imaginary_at": "q = (0, 0, 1) ≡ (0, 1, 0)", "highest_frequency_cm-1": 323, "optical_frequencies_at_gamma_cm-1": [13, 25, 31, 56, 57, 68, 69, 71, 99, 100, 106, 106, 112, 116, 118, 138, 142, 147, 163, 169, 174, 188, 200, 200, 284, 307, 318], "frequencies_at_zone_boundary_cm-1": {"q = (0, 0, 1) ≡ (0, 1, 0)": [-24, 24, 40, 49, 58, 61, 63, 69, 71, 76, 80, 87, 92, 101, 101, 105, 105, 136, 146, 160, 161, 186, 188, 194, 204, 204, 206, 290, 304, 323], "q = (0, 1/2, 1/2)": [19, 31, 34, 37, 38, 39, 70, 71, 75, 77, 82, 86, 88, 91, 100, 105, 135, 136, 137, 147, 155, 166, 194, 199, 239, 252, 260, 262, 280, 289], "q = (1/2, 1/2, 0)": [22, 22, 38, 38, 55, 55, 71, 71, 73, 73, 84, 84, 94, 94, 104, 104, 134, 134, 148, 148, 170, 170, 184, 184, 244, 244, 268, 268, 279, 279], "q = (1/2, 0, 1/2)": [32, 34, 35, 55, 56, 57, 60, 64, 68, 74, 76, 87, 94, 102, 107, 107, 113, 140, 150, 151, 154, 166, 183, 193, 210, 212, 221, 282, 308, 320]}, "dispersion_cm-1": {"(ζ, 0, 0)": {"ζ = 0": [0, 0, 0, 13, 25, 31, 56, 57, 68, 69, 71, 99, 100, 105, 106, 112, 116, 118, 138, 142, 147, 163, 169, 174, 188, 200, 200, 284, 307, 318], "ζ = 1/2*": [27, 30, 41, 43, 52, 52, 57, 63, 72, 79, 87, 91, 92, 94, 104, 106, 128, 140, 153, 153, 162, 170, 186, 186, 188, 265, 270, 271, 273, 287], "ζ = 1": [-24, 24, 40, 49, 58, 61, 63, 69, 71, 76, 80, 87, 92, 101, 101, 105, 105, 136, 146, 160, 161, 186, 188, 194, 204, 204, 206, 290, 304, 323]}, "(0, ζ, 0)": {"ζ = 0": [0, 0, 0, 13, 25, 31, 56, 57, 68, 69, 71, 99, 100, 105, 106, 112, 116, 118, 138, 142, 147, 163, 169, 174, 188, 200, 200, 284, 307, 318], "ζ = 1/2*": [-20, 23, 30, 34, 42, 51, 57, 61, 63, 73, 83, 90, 95, 101, 106, 112, 114, 128, 153, 153, 157, 174, 179, 189, 205, 206, 243, 244, 307, 321], "ζ = 1": [-24, 24, 40, 49, 58, 61, 63, 69, 71, 76, 80, 87, 92, 101, 101, 105, 105, 136, 146, 160, 161, 186, 188, 194, 204, 204, 206, 290, 304, 323]}, "(0, 0, ζ)": {"ζ = 0": [0, 0, 0, 13, 25, 31, 56, 57, 68, 69, 71, 99, 100, 105, 106, 112, 116, 118, 138, 142, 147, 163, 169, 174, 188, 200, 200, 284, 307, 318], "ζ = 1/2*": [22, 32, 35, 37, 41, 47, 59, 65, 67, 82, 82, 83, 89, 99, 104, 105, 130, 135, 139, 147, 152, 170, 189, 195, 204, 258, 262, 279, 282, 287], "ζ = 1": [-24, 24, 40, 49, 58, 61, 63, 69, 71, 76, 80, 87, 92, 101, 101, 105, 105, 136, 146, 160, 161, 186, 188, 194, 204, 204, 206, 290, 304, 323]}}, "density_of_states": {"bin_width_cm-1": 20, "percent_of_modes": [1, 10, 12, 11, 12, 8, 5, 10, 4, 7, 4, 3, 3, 3, 3, 4, 0], "percent_imaginary": 0.3}, "mean_frequency_cm-1": null, "zero_point_energy_meV_per_atom": null, "vibrational_entropy_J_per_K_mol_atoms": null, "isochoric_heat_capacity_J_per_K_mol_atoms": null}, "structure": {"cell": {"a": 7.521, "b": 10.699, "c": 7.541}, "sites": [["Ba", "4e", 0, 0.25, 0.0781], ["Ba", "8g", 0.25, 0.5404, 0.25], ["Si", "4e", 0, 0.25, 0.5104], ["O", "4a", 0, 0, 0]], "relaxed_in": "r²SCAN+rVV10", "starting_structure": "a guess, made by putting other elements into another crystal's structure, and relaxing or resizing it with learned potentials"}, "ground_state": {"method": "r²SCAN+rVV10", "program": "our DFT code", "energy_above_hull_meV_per_atom": 0, "magnetic_order": "none"}, "notes_on_the_results": {"notes": ["For the interpolation, each force constant is shared among its pair's periodic images, with weights that fall as the seventh power of their distance, and the shares are then adjusted to meet Born and Huang's conditions of rotational invariance and zero stress. That leaves the modes at the superlattice's own wavevectors as they were calculated.", "With so small a gap the electrons are smeared by 0.15 eV, as a metal's are, which can put some of them across it.", "There are imaginary modes at 1 of the 5 wavevectors that were calculated. The lowest calculated mode is 24i cm⁻¹ at the zone-boundary point q = (0, 0, 1) ≡ (0, 1, 0). It has 96% of its kinetic energy on Ba. Ba moves furthest. So the crystal would probably distort at 0 K, unless zero-point motion prevents it. Heat can make such a structure stable, which harmonic phonons can't show.", "The sums over the modes don't count as values, since they need every mode to be real. With every imaginary mode, which is 0.3% of all, taken as a real one of the same size, the sums over the zone give a mean frequency of 129 cm⁻¹, a zero-point energy of 24.1 meV per atom, and at 298 K an entropy of 42.8 and a heat capacity of 23.9 J/(K·mol of atoms).", "The dispersion's lines are in the reciprocal axes of the conventional cell, and run from Γ up to the wave that doubles the primitive cell. A point with * is interpolated, which is least sure for the lowest branches, and can make a real mode imaginary, or an imaginary one real. Without the LO–TO splitting, its longitudinal modes may be too low at ζ = 0, and any interpolated point is less sure.", "The remaining notes are on the crystal's structure and ground state.", "In r²SCAN+rVV10, a gap as narrow as this crystal's is often half the real one, or less."]}, "run_times": {"this_property": ["Our DFT code, r²SCAN+rVV10 single point (10 atoms, 6×6×6 k-mesh): 21 s on 4 vCPUs (AMD EPYC).", "Our DFT code, r²SCAN+rVV10 single point, 69 runs: from 13 s (10 atoms, 6×6×6 k-mesh) to 2.6 min (20 atoms, 256 k-points) on 16 vCPUs (AMD EPYC), summing to 71 min.", "phonopy, phonon spectrum and thermal properties from given force constants (10 atoms): 3 s on 4 vCPUs (AMD EPYC).", "phonopy, phonon spectrum and thermal properties from given force constants (10 atoms): 2 s on 1 vCPU (Intel Xeon).", "phonopy, phonon density of states from given force constants (10 atoms): 1 s on 1 vCPU (Intel Xeon).", "phonopy, phonon dispersion from given force constants (10 atoms): 1 s on 1 vCPU (Intel Xeon).", "Together these used 19 vCPU-hours."]}}